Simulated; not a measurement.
{"formula": "YPt6B2", "space_group": "P6/mmm", "property": "orbital make-up of the electronic states", "method": {"name": "r²SCAN, with Löwdin's projections of the states", "program": "our DFT code", "known_error": "In our tests on 61 crystals, our DFT code and VASP agreed within 0.05 eV on a centre and 1 point on a share nine times in ten, but another choice of orbitals often changes a share by 10 to 60% of itself, and typically moves a centre by 0.1 eV, or by 0.3 for an early metal's d and 0.7 for a metal's p."}, "notes": ["Our DFT code projects the states on free atoms' orbitals, made orthogonal by Löwdin's method, and our own script averages over energy, so counts and shares are approximate.", "A shell's centre is the mean energy of the middle 80% of its filled states, over all its element's atoms, and its marks are the means around their 10% and 90% points. Its count includes its share of the bonds, so a formally empty shell has one too.", "Energies are from the Fermi level, and states are counted down to −12 eV, or −17 for Y 4d and B 2p. A shell may have gaps between its marks, so its centre is a mean and needn't be a level. Weight in a distant band can pull a mark far out, and the centre too.", "Densities of states are of both spins, and are converged to about 5%, except beside narrow peaks and in dips. Those at the Fermi level are averaged over about 0.1 eV, so beside a steep edge they take in its tail.", "The rest of the states lies in shells that aren't named, such as most elements' outer s, or in no orbital, as between the atoms. Most metals' empty p shells aren't projected on, so their neighbours' counts and shares take in part of that weight.", "The d shell of Y is wide enough to take in part of the neighbours' states, so its weight in the filled states and at the Fermi level can be too high.", "These states are calculated without spin–orbit coupling, which would split Pt 5d."], "structure": {"cell": {"a": 5.547, "c": 5.523}, "sites": [["Y", "1a", 0, 0, 0], ["Pt", "6i", 0.5, 0, 0.2454], ["B", "2d", "1/3", "2/3", 0.5]], "relaxed_in": "r²SCAN", "starting_structure": "a guess, made by putting other elements into another crystal's structure, and relaxing or resizing it with learned potentials"}, "values": {"filled_shells": {"Y 4d": {"electrons_per_atom": 1.8, "centre_eV": -3.43, "lower_mark_eV": -5.9, "upper_mark_eV": -1.2}, "Pt 5d": {"electrons_per_atom": 8.9, "centre_eV": -3.83, "lower_mark_eV": -6.5, "upper_mark_eV": -1.7}, "B 2p": {"electrons_per_atom": 2.5, "centre_eV": -5.58, "lower_mark_eV": -7.8, "upper_mark_eV": -1.6}}, "states_at_the_fermi_level_per_eV_per_atom": 0.31, "mean_states_per_eV_per_atom_in_ranges_from_the_fermi_level": {"−1.5 to 0 eV": 0.37, "−0.3 to 0 eV": 0.33, "0 to 0.3 eV": 0.29, "0 to 1.5 eV": 0.25}, "shares_at_the_fermi_level_percent": {"Pt 5d": 54, "B 2p": 11, "Y 4d": 8, "the rest": 26}, "states_at_the_fermi_level_per_eV_per_atom_of_its_element": {"Y 4d": 0.24, "Pt 5d": 0.25, "B 2p": 0.16}}, "ground_state": {"method": "r²SCAN", "program": "our DFT code", "energy_above_hull_meV_per_atom": 0, "magnetic_order": "none"}, "notes_on_the_results": {"notes": ["Within 1.5 eV of the Fermi level the density of states, per eV and atom and averaged over about 0.1 eV, is highest (0.76) at the lower end of that range. Within 1.5 eV of the Fermi level it is lowest (0.16) at +0.65 eV."]}, "run_times": {"this_property": ["Our DFT code, r²SCAN single point with density of states (9 atoms, 448 k-points, 2,352-point k-mesh for the density of states): 13 s on 16 vCPUs (AMD EPYC)."]}}